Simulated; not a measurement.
{"formula": "FrCeCuS3", "space_group": "Cmcm", "property": "relaxed structure and formation energy", "method": {"name": "r²SCAN+rVV10", "program": "dft", "known_error": "On compounds with a large volume per atom in our tests, it missed measured formation enthalpies by 0.06 eV per atom and volumes by 1.7% on average."}, "notes": ["A learned potential took the relaxation's first steps, and DFT finished it. No distortion of lower symmetry was looked for, except any that an order of spins or orbitals brings, so the crystal may be unstable against one.", "The values with spin–orbit coupling rest on a further run, with no atom moved. All the others leave it out.", "The hull is built from a list of measured and predicted phases of these elements, in the same method. Most of those were relaxed by a learned potential and then loosely by DFT, which in a few left the potential's cell as it was.", "A label such as S1 counts that element's sites, in the structure's order.", "Our list of phases has no other structure of this formula, so none was compared.", "Nearly all the compounds of Fr from which the hull is built are copies of like elements' compounds, so a missing competing phase is likelier than usual.", "r²SCAN leaves the 4f electron of trivalent Ce at the Fermi level, which can make an insulator a metal. A partly filled 4f shell has several states in r²SCAN, and a calculation can end in one that is up to 0.1 eV per atom above the lowest.", "Francium has no stable isotope, so this crystal is radioactive.", "r²SCAN+rVV10 puts Cu's and Ag's filled d levels too high, so such a compound's gap is typically 0.6 to 1.1 eV too narrow, and can close."], "caution": "Some of these results are doubtful; see the notes after them.", "structure": {"cell": {"a": 4.033, "b": 15.43, "c": 10.421}, "sites": [["Fr", "4c", 0, 0.2608, 0.25], ["Ce", "4a", 0, 0, 0], ["Cu", "4c", 0, 0.5348, 0.25], ["S", "4c", 0, 0.9506, 0.25], ["S", "8f", 0, 0.3878, 0.562]], "relaxed_in": "r²SCAN+rVV10", "before_relaxation": {"source": "a guess, made by putting other elements into another crystal's structure, with its cell estimated from like compounds, by learned potentials and a fit to DFT's volumes", "space_group": "Cmcm", "cell": {"a": 4.101, "b": 15.424, "c": 10.557}, "sites": [["Fr", "4c", 0, 0.2598, 0.25], ["Ce", "4a", 0, 0, 0], ["Cu", "4c", 0, 0.5344, 0.25], ["S", "4c", 0, 0.9493, 0.25], ["S", "8f", 0, 0.3875, 0.5635]]}}, "values": {"formation_energy_eV_per_atom": -1.602, "energy_above_hull_meV_per_atom": 0, "band_gap_eV": 0.84, "gap_is_direct": true, "least_direct_gap_eV": 0.84, "density_g_per_cm3": 5.36, "volume_Å3_per_atom": 27.02, "magnetic_order": "none", "formation_energy_with_spin_orbit_eV_per_atom": -1.605, "band_gap_with_spin_orbit_eV": 0.74, "least_direct_gap_with_spin_orbit_eV": 0.75, "dimensions_of_bonding": 3, "is_polar": false, "nearest_neighbours_Å": {"Cu–S": 2.29, "Ce–S": 2.71, "Fr–S": 3.56}, "neighbours": {"Fr": "8 S (2 at 3.56, 4 at 3.63 and 2 at 3.80 Å)", "Ce": "6 S (2 at 2.71 and 4 at 2.74 Å) and 4 Cu at 3.34 Å [CeS₆ octahedron, angles 85 to 95°]", "Cu": "4 S (2 at 2.29 and 2 at 2.40 Å) and 4 Ce at 3.34 Å [CuS₄ tetrahedron, angles 106 to 117°]", "S1": "2 Cu at 2.40 Å (114° apart), 2 Ce at 2.71 Å and 2 Fr at 3.56 Å", "S2": "1 Cu at 2.29 Å, 2 Ce at 2.74 Å and 3 Fr (2 at 3.63 and 1 at 3.80 Å)"}, "lowest_mixture_of_other_formulas": [{"formula": "FrCeS2", "space_group": "P6_3/mmc", "share_of_atoms": 0.444, "formation_energy_eV_per_atom": -2.086, "structure_is_by_analogy": true}, {"formula": "FrCu3S3", "space_group": "Pm-3n", "share_of_atoms": 0.302, "formation_energy_eV_per_atom": -0.59, "structure_is_by_analogy": true}, {"formula": "Ce3Cu2S7", "space_group": "P6_3", "share_of_atoms": 0.222, "formation_energy_eV_per_atom": -1.665, "structure_is_by_analogy": true}, {"formula": "Fr2S3", "space_group": "Cmc2_1", "share_of_atoms": 0.031, "formation_energy_eV_per_atom": -0.96, "structure_is_by_analogy": true}], "energy_above_that_mixture_meV_per_atom": -97}, "notes_on_the_results": {"notes": ["Through its 6 S, Ce shares edges with 2 Ce and 4 Cu, and corners with 2 Ce (Ce–S–Ce 147°). Through its 4 S, Cu shares edges with 4 Ce, and corners with 2 Cu (Cu–S–Cu 114°). That count leaves out Fr.", "The formation energy is relative to bcc Fr (a calculated form, as the solid has never been made), fcc Ce, fcc Cu and orthorhombic S₈.", "The relaxed crystal is itself among the listed phases, one built by analogy with a form of CsCeCuS₃.", "No moments survive from a start with parallel spins.", "The band gap is direct, at the zone-boundary point k = (0, 1, 0). Here k is in the reciprocal axes of the conventional cell.", "Its Ce comes out tetravalent, with no moment, which is doubtful in a compound without N, O, F or Cl: in our tests Ce was trivalent in all 30 such compounds that had a gap and a measured structure, though most of their formulas ask for that. So the real crystal, if it exists, may have moments on Ce, and then a narrower gap or none, whatever the method's usual error."]}, "run_times": {"relaxation_and_ground_state": ["The learned potential PET-MAD, first guess at the structure, which DFT may not use (12 atoms): 10 s on 4 vCPUs (AMD EPYC).", "r²SCAN+rVV10 single point, 4 runs (12 atoms): from 1.9 min (48 k-points) to 3.3 min (160 k-points) on 4 vCPUs (Intel Xeon), summing to 10 min.", "r²SCAN+rVV10 relaxation (12 atoms, 81 k-points, 6 steps): 51 s on 16 vCPUs (AMD EPYC).", "r²SCAN+rVV10 single point with band energies (12 atoms, 80 k-points, bands at 99 k-points): 49 s on 16 vCPUs (Intel Xeon).", "r²SCAN+rVV10 single point with band energies (12 atoms, 80 k-points, bands at 4 k-points): 3.5 min on 4 vCPUs (Intel Xeon).", "r²SCAN+rVV10+SOC single point with band energies (12 atoms, 48 k-points, bands at 10 k-points): 2.1 min on 16 vCPUs (Intel Xeon).", "Together these used 1.9 vCPU-hours."]}}